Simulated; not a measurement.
{"formula": "Fr5ReO6", "space_group": "C2/m", "property": "relaxed structure and formation energy", "method": {"name": "r²SCAN", "program": "dft", "known_error": "On oxides and halides in our tests, it missed measured formation enthalpies by 0.07 eV per atom and volumes by 1% on average."}, "notes": ["A learned potential took the relaxation's first steps, and DFT finished it. No distortion of lower symmetry was looked for, except any that an order of spins or orbitals brings, so the crystal may be unstable against one.", "The values with spin–orbit coupling rest on a further run, with no atom moved. All the others leave it out.", "The hull is built from a list of measured and predicted phases of these elements, in the same method. Most of those were relaxed by a learned potential and then loosely by DFT, which in a few left the potential's cell as it was.", "A label such as Fr1 counts that element's sites, in the structure's order.", "The formation energy is relative to bcc Fr (a calculated form, as the solid has never been made), hcp Re and O₂ molecules.", "Our list of phases has no other structure of this formula, so none was compared.", "Nearly all the compounds of Fr from which the hull is built are copies of like elements' compounds, so a missing competing phase is likelier than usual.", "Francium has no stable isotope, so this crystal is radioactive.", "The gap in r²SCAN is typically 20 to 30% too narrow, by our tests."], "values": {"formation_energy_eV_per_atom": -1.679, "energy_above_hull_meV_per_atom": 16, "band_gap_eV": 2.32, "gap_is_direct": false, "least_direct_gap_eV": 2.35, "density_g_per_cm3": 8.23, "volume_Å3_per_atom": 23.5, "magnetic_order": "none", "formation_energy_with_spin_orbit_eV_per_atom": -1.682, "band_gap_with_spin_orbit_eV": 2.32, "least_direct_gap_with_spin_orbit_eV": 2.36, "dimensions_of_bonding": 3, "is_polar": false, "nearest_neighbours_Å": {"Re–O": 1.9, "Fr–O": 2.9}, "neighbours": {"Fr1": "6 O (4 at 2.99 and 2 at 3.75 Å) [4 more O at 4.44 to 4.46 Å]", "Fr2": "6 O (2 at 2.90, 2 at 2.94 and 2 at 3.93 Å) and 2 Re at 3.94 Å [4 more O at 4.36 to 4.39 Å]", "Fr3": "6 O (2 at 3.04, 2 at 3.09 and 2 at 3.10 Å)", "Re": "6 O (4 at 1.90 and 2 at 1.92 Å) [ReO₆ octahedron]", "O1": "1 Re at 1.92 Å and 5 Fr (2 at 2.90, 2 at 3.10 and 1 at 3.75 Å)", "O2": "1 Re at 1.90 Å and 5 Fr (4 at 2.94 to 3.09 and 1 at 3.93 Å)"}, "shortest_distances_of_other_pairs_Å": {"Fr–Fr": 3.98}, "lowest_mixture_of_other_formulas": [{"formula": "Fr3ReO5", "space_group": "P3_121", "share_of_atoms": 0.75, "formation_energy_eV_per_atom": -1.908, "structure_is_by_analogy": true}, {"formula": "Fr2O", "space_group": "R-3m", "share_of_atoms": 0.25, "formation_energy_eV_per_atom": -1.058, "structure_is_by_analogy": true}], "energy_above_that_mixture_meV_per_atom": 16}, "structure": {"cell": {"a": 7.073, "b": 12.408, "c": 6.81, "beta": 109.32}, "sites": [["Fr", "2a", 0, 0, 0], ["Fr", "4g", 0, 0.3397, 0], ["Fr", "4h", 0, 0.1679, 0.5], ["Re", "2d", 0, 0.5, 0.5], ["O", "4i", 0.3391, 0, 0.6776], ["O", "8j", 0.1659, 0.3923, 0.6689]], "relaxed_in": "r²SCAN", "before_relaxation": {"source": "a guess, made by putting other elements into another crystal's structure, with its cell estimated from like compounds, by learned potentials and a fit to DFT's volumes", "space_group": "C2/m", "cell": {"a": 7.127, "b": 12.299, "c": 6.889, "beta": 110.46}, "sites": [["Fr", "2a", 0, 0, 0], ["Fr", "4g", 0, 0.3371, 0], ["Fr", "4h", 0, 0.1675, 0.5], ["Re", "2d", 0, 0.5, 0.5], ["O", "4i", 0.3359, 0, 0.6735], ["O", "8j", 0.1691, 0.389, 0.6746]]}}, "notes_on_the_results": {"notes": ["The relaxed crystal is itself among the listed phases, one built by analogy with a form of Na₅ReO₆.", "No moments survive from a start with parallel spins.", "The band gap is indirect, from a point near k = (0.13, 0, 0.32) to Γ. The least direct gap lies at Γ. Here k is in the reciprocal axes of the conventional cell."]}, "run_times": {"relaxation_and_ground_state": ["The learned potential PET-MAD, first guess at the structure, which DFT may not use (12 atoms): 14 s on 4 vCPUs (Intel Xeon).", "r²SCAN single point, 3 runs (12 atoms): from 12 s (3×3×3 k-mesh) to 59 s (36 k-points, spin-polarised) on 4 vCPUs (Intel Xeon), summing to 1.9 min.", "r²SCAN relaxation (12 atoms, 36 k-points, 8 steps): 98 s on 4 vCPUs (Intel Xeon).", "r²SCAN single point with band energies (12 atoms, 36 k-points, bands at 65 k-points): 14 s on 16 vCPUs (Intel Xeon).", "r²SCAN single point with band energies (12 atoms, 36 k-points, bands at 16 k-points): 17 s on 4 vCPUs (Intel Xeon).", "r²SCAN+SOC single point with band energies (12 atoms, 3×3×3 k-mesh, bands at 11 k-points): 50 s on 16 vCPUs (Intel Xeon).", "Together these used 33 vCPU-minutes."]}}